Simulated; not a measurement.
{"series": "Local modes of Cl_O–H_i in cuprite Cu₂O, by charge", "what_changes": "the charge", "about": "These values are gathered from the members' own records, and the series may have further members that aren't given here. A pair of members is compared in the methods that have both. The methods disagree on it if two put it in opposite orders, each by more than any stated margin, and it's otherwise too close to tell if one is within that margin. Signs are counted likewise. A percentage is null where the mean size is within the margin. Agreement between methods doesn't show that they're right.", "quantities": [{"quantity": "the harmonic wavenumber of the highest local vibrational mode of the defect's light atoms and their neighbours, in cm⁻¹", "methods_and_checks": ["Plane-wave PAW DFT in VASP, by finite displacements, in cells of 64 to 224 sites. Each method relaxes the defect itself, on one fixed lattice. A mode counts as local only outside the host's phonon bands, so a defect with none may still vibrate faster than one whose mode lies in a gap between them. Another method's value is for the mode that is highest in r²SCAN, though it may not be that method's own highest. It's r²SCAN's value times their ratio, which may be from a smaller cell or fewer k-points. A small v is a vacancy. For modes of H, r²SCAN passed a check against 43 measured lines, mostly stretches, in Si, Ge, III–V and II–VI compounds and oxides. Taking the anharmonic fundamental where one is given, it was 3.3% off on average and 12% at worst, and its changes between defects in one host were 15% off, with the right sign in all 61 that were over 3%. Ten of those stretches have only a harmonic value, which was 5% too high on average. With the same anharmonic shifts, HSE06 was about 4% off (mostly too high), PBEsol 6% (mostly too low) and RPBE 3%."], "members": [{"member": "-2", "note": "In r²SCAN it lies 149% above the host's phonon bands. The light atom with the largest share is H (99%), which is nearest to Cu at 1.55 Å and Cu at 1.61 Å. Its form may be metastable in r²SCAN.", "r²SCAN": 1615.0, "HSE06": 1652.0, "PBEsol": 1575.0, "RPBE": 1589.0}, {"member": "0", "note": "In r²SCAN it lies 141% above the host's phonon bands. The light atom with the largest share is H (99%), which is nearest to Cu at 1.55 Å and Cu at 1.60 Å. Its form may be metastable in r²SCAN. It's sensitive to the cell's size.", "r²SCAN": 1559.0, "PBEsol": 1467.0}], "agreement": {"margin": 10.0, "all methods": {"on_each_member's_sign": {"agree": 2, "disagree": 0}, "on_each_pair's_order": {"agree": 1, "disagree": 0}}, "PBEsol against r²SCAN": {"on_each_member's_sign": {"agree": 2, "disagree": 0}, "on_each_pair's_order": {"agree": 1, "disagree": 0}, "mean_difference": -66.0, "mean_absolute_difference_as_percent_of_the_mean_size": 4.2, "mean_absolute_difference_in_changes_between_members_as_percent_of_their_mean_size": 92.9}}}]}